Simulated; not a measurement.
{"series": "Defects on a site of O in rock-salt MgO, at the charge 0", "what_changes": "the guest", "about": "These values are gathered from the members' own records, and the series may have further members that aren't given here. A pair of members is compared in the methods that have both. The methods disagree on it if two put it in opposite orders, each by more than any stated margin, and it's otherwise too close to tell if one is within that margin. Signs are counted likewise. A percentage is null where the mean size is within the margin. Agreement between methods doesn't show that they're right.", "quantities": [{"quantity": "the relaxation volume, in Å³", "methods_and_checks": ["Plane-wave PAW DFT, from supercells' stresses, with each method on its own lattice. Against measurements, and as a share of their mean size, HSE06 missed the volumes of 12 dopants in Si, Ge, GaAs and diamond by 20% on average, the pressure shifts of 16 levels in Si, Ge, GaAs and InP by 19%, and the traceless dipoles of 6 defects in Si and diamond by 26%, with every clear sign right. Most of those levels' shifts are largely the band's own. No other host was checked, and so no oxide or nitride."], "members": [{"member": "C on a site of O", "HSE06": 6.8, "DD-r²SCAN": 6.8, "r²SCAN": 6.8}, {"member": "N on a site of O", "HSE06": 3.1, "DD-r²SCAN": 3.1, "r²SCAN": 3.1}, {"member": "P on a site of O", "HSE06": 20.7, "DD-r²SCAN": 20.5, "r²SCAN": 20.9}, {"member": "S on a site of O", "HSE06": 16.8, "DD-r²SCAN": 16.8, "r²SCAN": 17.0}, {"member": "a vacancy of O", "HSE06": 2.2, "DD-r²SCAN": 2.1, "r²SCAN": 2.2}], "agreement": {"margin": 0.7, "all methods": {"on_each_member's_sign": {"agree": 5, "disagree": 0}, "on_each_pair's_order": {"agree": 10, "disagree": 0}}, "DD-r²SCAN against HSE06": {"on_each_member's_sign": {"agree": 5, "disagree": 0}, "on_each_pair's_order": {"agree": 10, "disagree": 0}, "mean_difference": -0.06, "mean_absolute_difference_as_percent_of_the_mean_size": 0.6, "mean_absolute_difference_in_changes_between_members_as_percent_of_their_mean_size": 1.0}, "r²SCAN against HSE06": {"on_each_member's_sign": {"agree": 5, "disagree": 0}, "on_each_pair's_order": {"agree": 10, "disagree": 0}, "mean_difference": 0.08, "mean_absolute_difference_as_percent_of_the_mean_size": 0.8, "mean_absolute_difference_in_changes_between_members_as_percent_of_their_mean_size": 1.2}}}]}